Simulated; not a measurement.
{"formula": "Ba3CaB24", "space_group": "P4/mmm", "property": "plasma frequency and Fermi velocity", "method": {"name": "r²SCAN", "program": "The DFT code and BoltzTraP2 26.3.1", "known_error": "In our tests on 28 metals, its plasma frequencies missed the measured ones by 13% in the median and were mostly too high, most of all in the magnets Fe and FeSn, at 1.7 and 2.6 times the measured."}, "caution": "Some of these results are doubtful; see the notes after them.", "values": {"plasma_frequency_eV": null, "rms_fermi_velocity_1e5_m_per_s": null, "resistivity_times_mean_free_path_1e-16_ohm_m2": null}, "structure": {"cell": {"a": 4.236, "c": 16.946}, "sites": [["Ba", "1a", 0, 0, 0], ["Ba", "2g", 0, 0, 0.2523], ["Ca", "1b", 0, 0, 0.5], ["B", "2h", 0.5, 0.5, 0.0519], ["B", "2h", 0.5, 0.5, 0.2001], ["B", "2h", 0.5, 0.5, 0.304], ["B", "2h", 0.5, 0.5, 0.4507], ["B", "8t", 0.2042, 0.5, 0.3784], ["B", "8t", 0.2051, 0.5, 0.126]], "relaxed_in": "r²SCAN", "starting_structure": "a guess, made by putting other elements into another crystal's structure, and relaxing or resizing it with learned potentials"}, "ground_state": {"method": "r²SCAN", "program": "dft", "energy_above_hull_meV_per_atom": 4, "magnetic_order": "none"}, "notes_on_the_results": {"notes": ["BoltzTraP2 interpolated the bands from 468 irreducible k-points. The sums over the Fermi surface are at 300 K, without spin–orbit coupling. The plasma frequency is Drude's, unscreened. All electrons are taken to have one mean free path λ, which isn't calculated. Correlations that make electrons heavier are left out. The figures below failed a check, so they are only a guide, and aren't given as values.", "The plasma frequency is 0.36 eV in the ab plane and 0.35 along c, with a root mean square of 0.36. The root-mean-square velocity is 2.43 × 10⁵ m/s. On their own k-mesh, these sums have 0.009 states per eV and atom at the Fermi level.", "The resistivity times λ is 971 × 10⁻¹⁶ Ω m² in the ab plane and 1100 along c, with a harmonic mean of 1000. A product of over 999 isn't given as a value, since it is only rough, and the k-mesh's noise can make it far too low.", "With under 0.02 states per eV and atom at the Fermi level the sums are unsure, since the k-meshes may miss or misjudge such small pockets of carriers. The valence and conduction bands overlap by next to nothing, if at all, so the number of carriers depends strongly on the temperature.", "The remaining notes are on the crystal's structure and ground state.", "The ground state's bands, in r²SCAN, touch or overlap only slightly, and that functional can close a real gap."]}, "run_times": {"this_property": ["r²SCAN single point with band energies, 7 runs (28 atoms, 243 k-points): from 8 s (bands at 84 k-points) to 24 s (bands at 320 k-points) on 16 vCPUs (AMD EPYC), summing to 2.0 min.", "BoltzTraP2, band interpolation and Boltzmann transport, 4 runs (28 atoms, 8 bands): from 3 s (40 irreducible k-points) to 5 s (468 irreducible k-points) on 4 vCPUs (AMD EPYC), summing to 16 s.", "Together these used 33 vCPU-minutes."]}}